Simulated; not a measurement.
{"series": "Light impurities in RuTi, at Ti vacancies", "what_changes": "the guest", "about": "These values are gathered from the members' own records, and the series may have further members that aren't given here. A pair of members is compared in the methods that have both. The methods disagree on it if two put it in opposite orders, each by more than any stated margin, and it's otherwise too close to tell if one is within that margin. Signs are counted likewise. A percentage is null where the mean size is within the margin. Agreement between methods doesn't show that they're right.", "quantities": [{"quantity": "the static solution energy from the guest's element, with the removed atom going to its own pure element, in eV", "methods_and_checks": ["Calculated in VASP, in an ideal crystal, at r²SCAN's structures, which began from learned potentials' searches. The other methods are single points. We found no sound measurement for this sort of guest and host, so these values are unchecked."], "members": [{"member": "H", "note": "The guest's element is taken as H₂ gas. Its own record lists a doubt.", "r²SCAN": 3.44, "r²SCAN+rVV10": 3.54, "PBEsol": 3.08, "RPBE": 3.15}, {"member": "C", "note": "The guest's element is taken as diamond, which is not its standard state.", "r²SCAN": 4.93, "r²SCAN+rVV10": 5.01, "PBEsol": 4.64, "RPBE": 4.46}, {"member": "N", "note": "The guest's element is taken as N₂ gas. That vacancy isn't a plain one: with the guest a host atom takes another element's site.", "r²SCAN": 3.23, "r²SCAN+rVV10": 3.21, "PBEsol": 2.81, "RPBE": 3.19}, {"member": "O", "note": "The guest's element is taken as O₂ gas. That vacancy isn't a plain one: with the guest a host atom takes another element's site.", "r²SCAN": 1.06, "r²SCAN+rVV10": 1.04, "PBEsol": 0.8, "RPBE": 1.16}, {"member": "F", "note": "The guest's element is taken as F₂ gas. That vacancy isn't a plain one: with the guest a host atom takes another element's site.", "r²SCAN": 2.23, "r²SCAN+rVV10": 2.24, "PBEsol": 2.2, "RPBE": 2.33}, {"member": "Cl", "note": "The guest's element is taken as Cl₂ gas.", "r²SCAN": 4.71, "r²SCAN+rVV10": 4.58, "PBEsol": 4.24, "RPBE": 4.71}], "agreement": {"margin": 0.03, "all methods": {"on_each_member's_sign": {"agree": 6, "disagree": 0}, "on_each_pair's_order": {"agree": 13, "disagree": 2}}, "r²SCAN+rVV10 against r²SCAN": {"on_each_member's_sign": {"agree": 6, "disagree": 0}, "on_each_pair's_order": {"agree": 15, "disagree": 0}, "mean_difference": 0.00333, "mean_absolute_difference_as_percent_of_the_mean_size": 1.8, "mean_absolute_difference_in_changes_between_members_as_percent_of_their_mean_size": 5.5}, "PBEsol against r²SCAN": {"on_each_member's_sign": {"agree": 6, "disagree": 0}, "on_each_pair's_order": {"agree": 15, "disagree": 0}, "mean_difference": -0.305, "mean_absolute_difference_as_percent_of_the_mean_size": 9.3, "mean_absolute_difference_in_changes_between_members_as_percent_of_their_mean_size": 10.2}, "RPBE against r²SCAN": {"on_each_member's_sign": {"agree": 6, "disagree": 0}, "on_each_pair's_order": {"agree": 13, "disagree": 2}, "mean_difference": -0.1, "mean_absolute_difference_as_percent_of_the_mean_size": 5.1, "mean_absolute_difference_in_changes_between_members_as_percent_of_their_mean_size": 15.0}}}, {"quantity": "the static binding energy of an interstitial guest to the vacancy, positive where they attract, in eV", "methods_and_checks": ["Calculated in VASP, in an ideal crystal, at r²SCAN's structures, which began from learned potentials' searches. The other methods are single points. We found no sound measurement for this sort of guest and host, so these values are unchecked."], "members": [{"member": "H", "note": "Its own record lists a doubt.", "r²SCAN": 0.92, "r²SCAN+rVV10": 0.97, "PBEsol": 0.93, "RPBE": 0.81}, {"member": "C", "r²SCAN": 0.39, "r²SCAN+rVV10": 0.53, "PBEsol": 0.44, "RPBE": 0.15}, {"member": "N", "note": "That vacancy isn't a plain one: with the guest a host atom takes another element's site.", "r²SCAN": 0.42, "r²SCAN+rVV10": 0.51, "PBEsol": 0.42, "RPBE": 0.35}, {"member": "O", "note": "That vacancy isn't a plain one: with the guest a host atom takes another element's site.", "r²SCAN": 1.23, "r²SCAN+rVV10": 1.33, "PBEsol": 1.3, "RPBE": 1.18}, {"member": "F", "note": "That vacancy isn't a plain one: with the guest a host atom takes another element's site.", "r²SCAN": 2.25, "r²SCAN+rVV10": 2.37, "PBEsol": 2.38, "RPBE": 2.17}, {"member": "Cl", "r²SCAN": 4.21, "r²SCAN+rVV10": 4.44, "PBEsol": 4.16, "RPBE": 3.77}], "agreement": {"margin": 0.03, "all methods": {"on_each_member's_sign": {"agree": 6, "disagree": 0}, "on_each_pair's_order": {"agree": 14, "disagree": 0, "too_close_to_tell": 1}}, "r²SCAN+rVV10 against r²SCAN": {"on_each_member's_sign": {"agree": 6, "disagree": 0}, "on_each_pair's_order": {"agree": 14, "disagree": 0, "too_close_to_tell": 1}, "mean_difference": 0.122, "mean_absolute_difference_as_percent_of_the_mean_size": 7.7, "mean_absolute_difference_in_changes_between_members_as_percent_of_their_mean_size": 4.3}, "PBEsol against r²SCAN": {"on_each_member's_sign": {"agree": 6, "disagree": 0}, "on_each_pair's_order": {"agree": 14, "disagree": 0, "too_close_to_tell": 1}, "mean_difference": 0.035, "mean_absolute_difference_as_percent_of_the_mean_size": 3.3, "mean_absolute_difference_in_changes_between_members_as_percent_of_their_mean_size": 4.6}, "RPBE against r²SCAN": {"on_each_member's_sign": {"agree": 6, "disagree": 0}, "on_each_pair's_order": {"agree": 14, "disagree": 0, "too_close_to_tell": 1}, "mean_difference": -0.165, "mean_absolute_difference_as_percent_of_the_mean_size": 10.5, "mean_absolute_difference_in_changes_between_members_as_percent_of_their_mean_size": 10.0}}}]}